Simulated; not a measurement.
{"series": "Ordered monolayers: R = biphenyl-4-yl; bare monoclinic WO₃(001); 1.84 molecules per nm²", "what_changes": "the head", "about": "These values are gathered from the members' own records, and the series may have further members that aren't given here. A pair of members is compared in the methods that have both. The methods disagree on it if two put it in opposite orders, each by more than any stated margin, and it's otherwise too close to tell if one is within that margin. Signs are counted likewise. A percentage is null where the mean size is within the margin. Agreement between methods doesn't show that they're right.", "quantities": [{"quantity": "the energy of the equation, per molecule, in eV", "methods_and_checks": ["Plane-wave PAW DFT in VASP 6.6.1, at 0 K with no vibrations. rev-vdW-DF2 relaxed the structures, and r²SCAN+rVV10, optB88-vdW and BEEF-vdW are single points on those. These calculations missed our marks against measured monolayers, as their changes of work function are off by 69 to 87%, mostly too negative, and their energies are unchecked. A second, harder search of 55 random layers found a packing over 0.1 eV lower for 3 of them, by up to 0.3 eV (16%). It moved their changes of work function, which depend strongly on the packing, by about 0.14 eV (12%) on average, and by up to 1.6 eV."], "members": [{"member": "R–COOH → RCOO* + H*", "note": "Protons moved as it relaxed. In each cell the molecules have given none to the face, where by the equation they give 1. The values are of the relaxed structure.", "rev-vdW-DF2": -1.65, "r²SCAN+rVV10": -1.85, "optB88-vdW": -2.01, "BEEF-vdW": -1.08}, {"member": "R–PO(OH)₂ → RPO₃H* + H*", "note": "Protons moved as it relaxed. In each cell the molecules have given none to the face, where by the equation they give 1. The values are of the relaxed structure.", "rev-vdW-DF2": -2.44, "r²SCAN+rVV10": -2.6, "optB88-vdW": -2.82, "BEEF-vdW": -1.87}, {"member": "R–SH → RS* + H*", "note": "Protons moved as it relaxed. In each cell the molecules have given none to the face, where by the equation they give 1. The values are of the relaxed structure.", "rev-vdW-DF2": -1.29, "r²SCAN+rVV10": -1.39, "optB88-vdW": -1.62, "BEEF-vdW": -0.85}], "agreement": {"margin": 0.1, "all methods": {"on_each_member's_sign": {"agree": 3, "disagree": 0}, "on_each_pair's_order": {"agree": 3, "disagree": 0}}, "r²SCAN+rVV10 against rev-vdW-DF2": {"on_each_member's_sign": {"agree": 3, "disagree": 0}, "on_each_pair's_order": {"agree": 3, "disagree": 0}, "mean_difference": -0.153, "mean_absolute_difference_as_percent_of_the_mean_size": 8.6, "mean_absolute_difference_in_changes_between_members_as_percent_of_their_mean_size": 8.7}, "optB88-vdW against rev-vdW-DF2": {"on_each_member's_sign": {"agree": 3, "disagree": 0}, "on_each_pair's_order": {"agree": 3, "disagree": 0}, "mean_difference": -0.357, "mean_absolute_difference_as_percent_of_the_mean_size": 19.9, "mean_absolute_difference_in_changes_between_members_as_percent_of_their_mean_size": 4.3}, "BEEF-vdW against rev-vdW-DF2": {"on_each_member's_sign": {"agree": 3, "disagree": 0}, "on_each_pair's_order": {"agree": 3, "disagree": 0}, "mean_difference": 0.527, "mean_absolute_difference_as_percent_of_the_mean_size": 29.4, "mean_absolute_difference_in_changes_between_members_as_percent_of_their_mean_size": 11.3}}}, {"quantity": "the change of work function, in eV", "methods_and_checks": ["Plane-wave PAW DFT in VASP 6.6.1, at 0 K with no vibrations. rev-vdW-DF2 relaxed the structures, and r²SCAN+rVV10, optB88-vdW and BEEF-vdW are single points on those. These calculations missed our marks against measured monolayers, as their changes of work function are off by 69 to 87%, mostly too negative, and their energies are unchecked. A second, harder search of 55 random layers found a packing over 0.1 eV lower for 3 of them, by up to 0.3 eV (16%). It moved their changes of work function, which depend strongly on the packing, by about 0.14 eV (12%) on average, and by up to 1.6 eV."], "members": [{"member": "R–COOH → RCOO* + H*", "note": "Protons moved as it relaxed. In each cell the molecules have given none to the face, where by the equation they give 1. The values are of the relaxed structure.", "rev-vdW-DF2": -1.56, "r²SCAN+rVV10": -1.57, "optB88-vdW": -1.57, "BEEF-vdW": -1.54}, {"member": "R–PO(OH)₂ → RPO₃H* + H*", "note": "Protons moved as it relaxed. In each cell the molecules have given none to the face, where by the equation they give 1. The values are of the relaxed structure.", "rev-vdW-DF2": -1.09, "r²SCAN+rVV10": -1.1, "optB88-vdW": -1.09, "BEEF-vdW": -1.1}, {"member": "R–SH → RS* + H*", "note": "Protons moved as it relaxed. In each cell the molecules have given none to the face, where by the equation they give 1. The values are of the relaxed structure.", "rev-vdW-DF2": -1.25, "r²SCAN+rVV10": -1.25, "optB88-vdW": -1.25, "BEEF-vdW": -1.22}], "agreement": {"margin": 0.3, "all methods": {"on_each_member's_sign": {"agree": 3, "disagree": 0}, "on_each_pair's_order": {"agree": 2, "disagree": 0, "too_close_to_tell": 1}}, "r²SCAN+rVV10 against rev-vdW-DF2": {"on_each_member's_sign": {"agree": 3, "disagree": 0}, "on_each_pair's_order": {"agree": 2, "disagree": 0, "too_close_to_tell": 1}, "mean_difference": -0.00667, "mean_absolute_difference_as_percent_of_the_mean_size": 0.5, "mean_absolute_difference_in_changes_between_members_as_percent_of_their_mean_size": 2.1}, "optB88-vdW against rev-vdW-DF2": {"on_each_member's_sign": {"agree": 3, "disagree": 0}, "on_each_pair's_order": {"agree": 2, "disagree": 0, "too_close_to_tell": 1}, "mean_difference": -0.00333, "mean_absolute_difference_as_percent_of_the_mean_size": 0.3, "mean_absolute_difference_in_changes_between_members_as_percent_of_their_mean_size": 2.1}, "BEEF-vdW against rev-vdW-DF2": {"on_each_member's_sign": {"agree": 3, "disagree": 0}, "on_each_pair's_order": {"agree": 2, "disagree": 0, "too_close_to_tell": 1}, "mean_difference": 0.0133, "mean_absolute_difference_as_percent_of_the_mean_size": 1.5, "mean_absolute_difference_in_changes_between_members_as_percent_of_their_mean_size": 8.5}}}]}